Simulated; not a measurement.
{"film": "amorphous In–Ga–Zn oxide (In:Ga:Zn = 5:1:6)", "defect": "an oxygen vacancy", "series": "Oxygen vacancies in amorphous In–Ga–Zn oxide (In:Ga:Zn = 5:1:6), from site to site", "method": "Plane-wave PAW DFT in our DFT code, at the one k-point (¼, ¼, ¼) and at the film's own fixed lattice. r²SCAN found the structures, with the middle of a smooth cutoff at 330 eV in the searches and then at 540 eV. HSE06, DD-PBE0 and HISS are single points at those structures, at 510 eV. DD-PBE0 has 1/ε∞ = 0.256 of exact exchange, by the film's calculated ε∞, and HISS is a double range-separated hybrid. An even number of electrons was relaxed without spin, and then tested for a lower magnetic state in r²SCAN, but in the hybrids only at saddles with a narrow gap. \"HSE06, relaxed\" is no single point, but has each structure converged again in HSE06. At each charge DFT relaxed starting structures about the site, and for a full shell that stayed there a learned potential proposed more. The lowest form at the site was taken, which needn't be the lowest in the cell. Where hops were searched, it then settled, step by step, into any lower minimum that it reaches with its electrons kept, either over less than 0.2 eV or, if that minimum is no hop away, by a way no higher than its lowest hop. Values are for the settled form unless they say otherwise. A vacancy lies at that O site of the perfect film which is left over when all O are matched to those by the least movement, so it can move while trapped electrons stay on some of the same metals. An ionised one often settles at another site, and its main level then includes that move. Annealing, which wasn't done, would let an ionised one find lower sites and the glass close up further about it, and so raise its levels. A hop moves an O or H by over 1.5 Å to another site, or changes what an H is bonded to. It keeps any trapped electrons at every minimum and saddle on its way, and in r²SCAN has a barrier back of at least 0.15 eV. Its barrier is r²SCAN's highest saddle over the start, with no zero-point energy or correction for images. Where it has several, those within 0.1 eV of that one were tested too, and some lower ones, as where its prefactor is large. Its rate adds the waiting time over any of them that lengthens the wait by a quarter or more in some method. An untested one may still be the slowest. A rate is along that one way, and counts no time in any minimum but the start. A hop's end may fall further. A single hop may be undone, so these aren't the activation energies of diffusion. Climbing-image nudged elastic bands (NEBs) ran towards the likeliest neighbouring minima. A saddle was sought at each hump, and any that converged was relaxed down both sides, until saddles, or NEBs with no hump, joined the two ends, or a few rounds had run. The lowest hops found are given, with each sort of end in turn. Rates are from harmonic transition-state theory with quantum modes and no thermal expansion, times Skodje and Truhlar's tunnelling factor for a parabolic barrier. A prefactor is one saddle's rate divided by exp(−barrier/kT), so it includes the zero-point energy, which the barrier leaves out. Every method's rate has r²SCAN's prefactor, in which any other mode within 15 cm⁻¹ of zero counts as 15. The modes are the whole cell's, at the lower cutoff. Structures and charges are r²SCAN's. In, Ga and Zn count as bonded to O within 2.65, 2.35 and 2.5 Å, and to H within 2.45, 2.2 and 2.25. A bond to O is broken or made if it passes that by 0.15 Å on both sides. Coordinates are in Å from the O, the vacant site, the H or the middle of two H.", "film's_making": "The film is modelled by 7 cubic, periodic and stoichiometric cells of 162 atoms, with no surface and no hydrogen of their own. A learned potential cooled each from a melt, at 10 K/ps from 1,900 to 700 K, at no pressure. 1 more of this film's cells was dropped for beginning to crystallise. r²SCAN relaxed the cells to zero pressure, though a cube keeps a shear stress of about 1 GPa, and aged them: it put a vacancy (neutral, and +2) or a proton at each O, or a hydride beside each metal atom, relaxed, undid that and relaxed again, and kept any form that was over 0.04 eV lower with no O–O or metal–metal bond. A wider search can still find lower ones. A sputtered or ALD film isn't made so, and its structure may differ.", "known_errors": "At 34 sites r²SCAN's search was repeated with twice the effort and another seed. Of their 50 lowest barriers, 37 stayed within 0.05 eV. The rest moved by a median of 24%, and three several-fold, mostly as the defect began in another form. At the full cutoff and with opposite finite differences, 12 hops' r²SCAN prefactors moved by 0.08 of a decade (root mean square; 20%), but the harmonic approximation itself wasn't tested. Converged again in cells eight times as large, in r²SCAN at the lower cutoff, 61 barriers moved by 0.10 eV (root mean square; 12% of their mean), and most where the defect rearranges the film widely. Nine more had saddles whose filled level lay over r²SCAN's conduction edge or within 0.3 eV of it, and at least four of those ionised. Even with their electrons kept at the defect, the nine fell by 25% on average (17% in HSE06 at those structures), and two by over 75%. At the same structures, 31 r²SCAN barriers differed in VASP by 0.05 eV (root mean square; 6%). Against the RPA at the same structures, 36 barriers of defects with H were on average 12% lower in r²SCAN, and 7 to 8% in HSE06 and DD-PBE0, while HISS's scattered by 12%. For 24 of bare vacancies, the root mean square difference was 5% in HSE06 and DD-PBE0, 10% in r²SCAN and 14% in HISS. ", "lab_check": "We found no measured barrier or rate that is known to be this defect's, so these values are unchecked. Models of films' anneals and transistors' drift that were built on like calculations have missed their tests against measurements.", "cell": {"atoms": "In30 Ga6 Zn36 O90", "side_Å": 12.73, "film's_density_g/cm³": 6.14}, "site": "cell 7, site 101 (In2Zn2), an O that was chosen at random, apart from its cell's others", "charges": [{"charge": "+2", "start": {"vacant_O_site_in_the_perfect_film": {"its_metals_(and_how_many_O_each_has)": "In at 2.03 Å (5 O), Zn at 2.05 Å (5 O), In at 2.09 Å (5 O), Zn at 2.44 Å (6 O)", "Bader_charge_e": -1.28, "electron's_potential_energy_over_the_mean_at_O_eV": 0.3}}, "search": "12 relaxations at neighbouring places, 22 NEBs and 18 saddles", "hops": [{"hop": "the vacancy moves", "saddles_on_the_way": 3, "at_the_highest": "a rearrangement on the way", "film's_change": {"furthest_move": "O by 1.60 Å", "move_over_0.5_Å": "10 O, 5 In and 3 Zn", "bonds_broken": "10 In–O and 4 Zn–O", "bonds_made": "6 In–O and 4 Zn–O"}, "saddle": {"its_unstable_mode_moves_most": "O", "moving_O's_metals": "Zn at 2.21 Å (5 O), In at 2.25 Å (6 O), In at 2.46 Å (6 O), In at 2.50 Å (6 O), In at 2.50 Å (5 O)", "atoms_within_3.5_Å_of_the_moving_O_xyz": "O 0.00 0.00 0.00; Zn 0.18 -1.79 -1.27; In 0.79 2.00 0.68; In -1.28 -0.15 2.10; In 2.41 -0.50 0.44; In -2.12 0.07 -1.33; O -2.78 0.46 0.55; O 2.11 -1.32 -1.52; O -1.79 -1.96 -1.29; O -0.84 1.97 2.05; O 2.60 1.39 -0.60; O 2.09 0.73 2.17; O -1.43 -2.18 1.71; O 0.34 3.28 -0.89; Zn 2.51 0.55 -2.32", "imaginary_wavenumber_cm⁻¹": 80}, "end": {"metals_about_the_emptied_site": "In3Zn"}, "end_over_the_start_eV": {"r²SCAN": -0.22, "HSE06": -0.11, "DD-PBE0": -0.09, "HISS": 0.14, "HSE06, relaxed": -0.12}, "barrier_eV": {"r²SCAN": 0.37, "HSE06": 0.52, "DD-PBE0": 0.53, "HISS": 0.76, "HSE06, relaxed": 0.53}, "barrier's_range_across_methods": {"eV": 0.38, "percent_of_their_mean": 70}, "repeats": [{"method": "Exact exchange with RPA correlation in our DFT code, on r²SCAN's orbitals, with a screening cutoff of 200 eV and at the same k-point and structures. The program warns of so coarse a mesh, but in one InGaZnO₄ cell a 2×2×2 one moved a level and two barriers by under 0.01 eV (about 1% of a barrier).", "barrier_eV": 0.49}], "zero-point_change_eV": -0.09, "other_saddles_that_slow_it": [{"over_r²SCAN's_highest_eV": {"r²SCAN": -0.04, "HSE06": -0.11, "DD-PBE0": -0.11, "HISS": -0.16}, "imaginary_wavenumber_cm⁻¹": 47, "zero-point_change_eV": -0.08, "prefactor_THz": {"100 °C": 460.0, "250 °C": 370.0, "400 °C": 330.0}}, {"over_r²SCAN's_highest_eV": {"r²SCAN": -0.06, "HSE06": -0.02, "DD-PBE0": -0.02, "HISS": -0.03}, "imaginary_wavenumber_cm⁻¹": 38, "zero-point_change_eV": -0.07, "prefactor_THz": {"100 °C": 30.0, "250 °C": 21.0, "400 °C": 19.0}}], "rates": {"100 °C": {"prefactor_THz": 330.0, "log10_of_the_rate_per_second": {"r²SCAN": 9.0, "HSE06": 6.6, "DD-PBE0": 6.5, "HISS": 3.5, "HSE06, relaxed": 6.5}, "range_in_decades": 5.5}, "250 °C": {"prefactor_THz": 250.0, "log10_of_the_rate_per_second": {"r²SCAN": 10.2, "HSE06": 8.4, "DD-PBE0": 8.3, "HISS": 6.2, "HSE06, relaxed": 8.3}, "range_in_decades": 3.9}, "400 °C": {"prefactor_THz": 220.0, "log10_of_the_rate_per_second": {"r²SCAN": 10.8, "HSE06": 9.4, "DD-PBE0": 9.4, "HISS": 7.8, "HSE06, relaxed": 9.4}, "range_in_decades": 3.0}}, "notes": ["Its rates count the other saddles given too, while the barrier and the prefactor beside them are those of r²SCAN's highest alone. A height over it is from single points at both saddles, as the search left them, with spin tested only at a narrow gap. Relaxed HSE06 takes HSE06's."]}, {"hop": "the vacancy moves", "saddles_on_the_way": 4, "film's_change": {"furthest_move": "O by 2.06 Å", "move_over_0.5_Å": "5 O, 3 In and 1 Zn", "bonds_broken": "5 In–O and 4 Zn–O", "bonds_made": "4 In–O and 3 Zn–O"}, "saddle": {"its_unstable_mode_moves_most": "O", "moving_O's_metals": "Zn at 1.92 Å (4 O), Zn at 2.00 Å (5 O), In at 2.06 Å (6 O), Zn at 2.40 Å (5 O)", "atoms_within_3.5_Å_of_the_moving_O_xyz": "O 0.00 0.00 0.00; Zn 0.26 -0.02 -1.90; Zn -1.40 1.42 -0.14; In 0.86 -0.92 1.63; Zn 1.95 1.40 -0.11; O -1.46 0.77 -2.06; O 1.89 0.94 1.90; In -1.72 -2.48 -0.11; O 2.64 -1.53 0.21; O 0.11 -2.92 0.95; O 1.78 1.30 -2.15; O -2.91 0.82 0.88; O -0.67 2.54 1.82; O -0.78 -0.95 3.02; O 1.17 -1.54 -2.78", "imaginary_wavenumber_cm⁻¹": 155}, "end": {"metals_about_the_emptied_site": "InZn3"}, "end_over_the_start_eV": {"r²SCAN": -0.42, "HSE06": -0.35, "DD-PBE0": -0.34, "HISS": -0.21, "HSE06, relaxed": -0.34}, "barrier_eV": {"r²SCAN": 0.43, "HSE06": 0.58, "DD-PBE0": 0.59, "HISS": 0.83, "HSE06, relaxed": 0.58}, "barrier's_range_across_methods": {"eV": 0.4, "percent_of_their_mean": 67}, "zero-point_change_eV": -0.1, "other_saddles_that_slow_it": [{"over_r²SCAN's_highest_eV": {"r²SCAN": -0.06, "HSE06": -0.05, "DD-PBE0": -0.05, "HISS": -0.07}, "imaginary_wavenumber_cm⁻¹": 80, "zero-point_change_eV": -0.09, "prefactor_THz": {"100 °C": 330.0, "250 °C": 250.0, "400 °C": 220.0}}, {"over_r²SCAN's_highest_eV": {"r²SCAN": -0.1, "HSE06": -0.16, "DD-PBE0": -0.16, "HISS": -0.23}, "imaginary_wavenumber_cm⁻¹": 47, "zero-point_change_eV": -0.08, "prefactor_THz": {"100 °C": 460.0, "250 °C": 370.0, "400 °C": 330.0}}, {"over_r²SCAN's_highest_eV": {"r²SCAN": -0.11, "HSE06": -0.07, "DD-PBE0": -0.08, "HISS": -0.1}, "imaginary_wavenumber_cm⁻¹": 38, "zero-point_change_eV": -0.07, "prefactor_THz": {"100 °C": 30.0, "250 °C": 21.0, "400 °C": 19.0}}], "rates": {"100 °C": {"prefactor_THz": 730.0, "log10_of_the_rate_per_second": {"r²SCAN": 8.7, "HSE06": 6.4, "DD-PBE0": 6.3, "HISS": 3.2, "HSE06, relaxed": 6.4}, "range_in_decades": 5.5}, "250 °C": {"prefactor_THz": 540.0, "log10_of_the_rate_per_second": {"r²SCAN": 10.0, "HSE06": 8.3, "DD-PBE0": 8.3, "HISS": 6.1, "HSE06, relaxed": 8.3}, "range_in_decades": 3.9}, "400 °C": {"prefactor_THz": 470.0, "log10_of_the_rate_per_second": {"r²SCAN": 10.7, "HSE06": 9.4, "DD-PBE0": 9.3, "HISS": 7.7, "HSE06, relaxed": 9.3}, "range_in_decades": 3.1}}, "notes": ["Its rates count the other saddles given too, while the barrier and the prefactor beside them are those of r²SCAN's highest alone. A height over it is from single points at both saddles, as the search left them, with spin tested only at a narrow gap. Relaxed HSE06 takes HSE06's."]}, {"hop": "the vacancy moves", "saddles_on_the_way": 5, "film's_change": {"furthest_move": "O by 2.10 Å", "move_over_0.5_Å": "4 O, 2 In and 2 Zn", "bonds_broken": "6 In–O and 3 Zn–O", "bonds_made": "7 In–O and 1 Zn–O"}, "saddle": {"its_unstable_mode_moves_most": "O", "moving_O's_metals": "Zn at 1.89 Å (4 O), Zn at 1.92 Å (4 O), Zn at 2.04 Å (5 O)", "atoms_within_3.5_Å_of_the_moving_O_xyz": "O 0.00 0.00 0.00; Zn 1.88 0.10 -0.18; Zn -1.55 -0.50 -1.00; Zn 0.10 1.33 1.55; Zn 0.18 2.26 -1.32; O 1.94 0.63 1.72; In -0.49 -2.38 1.32; O -2.26 -1.65 0.56; O -0.58 -1.35 -2.45; O -1.47 0.89 2.52; O 0.85 1.16 -2.80; O 0.00 3.14 0.55; O 2.64 -1.43 -1.21; O -3.16 0.46 -0.70; In 0.98 -2.63 -1.70", "imaginary_wavenumber_cm⁻¹": 188}, "end": {"metals_about_the_emptied_site": "Zn4"}, "end_over_the_start_eV": {"r²SCAN": -0.39, "HSE06": -0.35, "DD-PBE0": -0.35, "HISS": -0.27, "HSE06, relaxed": -0.35}, "barrier_eV": {"r²SCAN": 0.68, "HSE06": 0.81, "DD-PBE0": 0.82, "HISS": 1.08, "HSE06, relaxed": 0.83}, "barrier's_range_across_methods": {"eV": 0.4, "percent_of_their_mean": 47}, "zero-point_change_eV": -0.1, "rates": {"100 °C": {"prefactor_THz": 570.0, "log10_of_the_rate_per_second": {"r²SCAN": 5.6, "HSE06": 3.8, "DD-PBE0": 3.6, "HISS": 0.2, "HSE06, relaxed": 3.6}, "range_in_decades": 5.4}, "250 °C": {"prefactor_THz": 410.0, "log10_of_the_rate_per_second": {"r²SCAN": 8.1, "HSE06": 6.8, "DD-PBE0": 6.7, "HISS": 4.3, "HSE06, relaxed": 6.7}, "range_in_decades": 3.8}, "400 °C": {"prefactor_THz": 360.0, "log10_of_the_rate_per_second": {"r²SCAN": 9.5, "HSE06": 8.5, "DD-PBE0": 8.4, "HISS": 6.5, "HSE06, relaxed": 8.4}, "range_in_decades": 3.0}}}]}, {"charge": "0", "start": {"vacant_O_site_in_the_perfect_film": {"its_metals_(and_how_many_O_each_has)": "In at 2.03 Å (5 O), Zn at 2.05 Å (5 O), In at 2.09 Å (5 O), Zn at 2.44 Å (6 O)", "Bader_charge_e": -1.28, "electron's_potential_energy_over_the_mean_at_O_eV": 0.3}, "trapped_electrons": {"of_the_highest_filled_level": "In with 3 O has 22% (and gains 0.70 e), In with 5 O has 11% (and gains 0.31 e)", "closest_of_those_metals": "In–In at 2.89 Å, against 3.36 in the perfect film"}}, "search": "13 relaxations at neighbouring places, 15 NEBs and 15 saddles", "ionising": "It can give electrons to the conduction band. In r²SCAN the lowest such way found has its top 0.43 eV over the start. That is only an upper bound, and has no rate, since the band lies well over its true edge at this k-point.", "hops": "None with a converged saddle and its electrons trapped all the way was found within about 3.5 eV, which doesn't show that there is none."}], "note_on_the_runs": "A run of rough relaxations has up to four, with the time of all and the steps of the longest.", "run_times": ["rough r²SCAN relaxations of a search, in our DFT code, 7 runs (161 atoms): 55 to 433 s each on 8 vCPUs (AMD EPYC).", "rough r²SCAN bands, with their saddles and descents, in our DFT code, 37 runs (161 atoms): 94 to 1,585 s each on 8 vCPUs (AMD EPYC, Intel Xeon).", "r²SCAN saddle search and single point, in our DFT code, 4 runs (161 atoms): 252 to 490 s each on 8 vCPUs (AMD EPYC, Intel Xeon).", "single points in HSE06, DD-PBE0, HISS, with the search for lower states, in our DFT code, 3 runs (161 atoms): 39 to 56 s each on one H100.", "HSE06 saddle search and single point, in our DFT code, 2 runs (161 atoms): 29 to 36 s each on one H100.", "r²SCAN relaxation and single point, in our DFT code, 3 runs (161 atoms): 247 to 298 s each on 8 vCPUs (AMD EPYC, Intel Xeon).", "HSE06 relaxation and single point, in our DFT code (161 atoms): 26 s on one H100.", "the whole cell's rough r²SCAN force constants, by finite differences, in our DFT code, 2 runs (161 atoms): 177 to 191 s each on one H200.", "the whole cell's rough r²SCAN force constants, by finite differences, in our DFT code, 4 runs (161 atoms): 160 to 222 s each on one H100.", "single points in HSE06, DD-PBE0, HISS, with the search for lower states, in our DFT code, 3 runs (161 atoms): 45 to 57 s each on one H200.", "HSE06 relaxation and single point, in our DFT code, 2 runs (161 atoms): 22 to 27 s each on one H200.", "HSE06 saddle search and single point, in our DFT code (161 atoms): 33 s on one H200.", "single point with r²SCAN, then the RPA, in our DFT code (161 atoms): 80 s on one H200.", "single point with r²SCAN, then the RPA, in our DFT code (161 atoms): 88 s on one H100.", "single points in r²SCAN, HSE06, DD-PBE0, HISS, with the search for lower states, in our DFT code, 5 runs (161 atoms): 39 to 53 s each on one H100."]}